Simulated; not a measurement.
{"material": "P6₃/mmc MoSe₂(0001) on P-3m1 CaMg₂Sb₂(10-11)", "family": "junctions of semiconductors and insulators", "design": {"substrate": "CaMg2Sb2", "film": "MoSe2", "fit": 1}, "method": "One abrupt interface between two stoichiometric slabs in vacuum, at 0 K, with the film strained to the substrate. Indices are on the axes of each space group's standard setting. Each crystal was relaxed beforehand in r²SCAN+rVV10 in VASP. The learned potential PET-MAD ranked its faces and endings, and with D3 chose the arrangement, and but for magnetic metals and some other magnets set the film's thinning and inner displacements and each slab's far face, which DFT holds as they are. r²SCAN+rVV10 in our DFT code (PAW, 480 eV, dipole correction) relaxed up to 6 Å on each side of the interface, and the same atoms of each slab alone, for up to three pairs of endings. The values are those of the pair with the highest work of separation less the cost of its two cuts, which is the potential's less what the bare slabs gain in DFT. Band edges are those of the unstrained bulk crystals in HSE06, plus any spin–orbit shift from r²SCAN in VASP, lined up by the atoms' potentials in each slab's middle, and followed to the interface along any field there.", "check_against_measurements": {"summary": "The valence offsets were compared with published measurements on 103 pairs, whatever face was measured, and the conduction offsets on 40, many of them derived from measured gaps. They were 0.91 and 0.93 eV off (root mean square). Half of the valence offsets were within 0.38 eV, but 19 missed by over 1 eV, and the worst by 3.9 eV. Sorted afterwards, those with a face that is said to be made neutral by a partly filled plane, or with a warning of a field, did no better than predicting no change, and those with a gap of over 6 eV were about 1.2 eV off. The work and the dipole are unchecked. About a fifth of the library was added after this comparison: most of its magnets, ordered alloys and semimetals, every crystal of over 24 atoms, and those with Pr, Nd or a noble gas.", "properties": {"valence offset": {"bar": "missed, with a mean error in a change of 0.92 eV, against a bar of 0.35 and 1.76 for predicting no change", "least_change_taken_as_resolved": "0.95 eV"}, "conduction offset": {"bar": "missed, with a mean error in a change of 0.70 eV, against a bar of 0.35 and 1.42 for predicting no change", "least_change_taken_as_resolved": "0.95 eV"}}}, "warnings": ["Nothing tests how far the two crystals would react in time, or whether this interface could be grown. Other faces, endings or oxygen contents can give very different values."], "caution": "Some of these results are doubtful; see the notes after them.", "substrate": {"formula": "CaMg2Sb2", "space_group": "P-3m1", "lattice_lengths_A": [4.652, 4.652, 7.538], "face": "(10-11)", "cells_in_the_ending": 1, "outer_planes_before_relaxing": "Mg, Sb at 0.7 Å, Ca at 1.1 Å, Sb at 1.4 Å", "on_the_relaxed_bare_face": "each element's outermost atom lies at a depth of 0.0 Å for Mg, 0.3 Å for Sb and 0.8 Å for Ca", "hse06_gap_eV": 1.17, "r2scan_rvv10_gap_without_spin_orbit_coupling_eV": 1.15, "spin_orbit_coupling_included": true, "bare_ionisation_energy_eV": 3.86, "bare_electron_affinity_eV": 2.68}, "film": {"formula": "MoSe2", "space_group": "P6_3/mmc", "lattice_lengths_A": [3.31, 3.31, 13.126], "face": "(0001)", "cells_in_the_ending": 1, "outer_planes_before_relaxing": "Se, Mo at 1.7 Å", "on_the_relaxed_bare_face": "each element's outermost atom lies at a depth of 0.0 Å for Se and 1.7 Å for Mo", "note": "The lattice lengths are the unstrained crystal's, and the bare levels the strained film's.", "hse06_gap_eV": 1.4, "r2scan_rvv10_gap_without_spin_orbit_coupling_eV": 1.0, "spin_orbit_coupling_included": true, "bare_ionisation_energy_eV": 5.31, "bare_electron_affinity_eV": 3.91}, "fit": "13 cells of MoSe₂(0001) on 3 of CaMg₂Sb₂(10-11), with [4-510] along [2-1-1-3], in 119.3 Å² and 261 atoms; the film is strained by +1.7% and −4.9% in the plane and +1.1% along its normal", "values": {"valence_offset_eV": -1.17, "conduction_offset_eV": -0.95, "work_of_separation_J_per_m2": 0.35, "shortest_distance_across_A": 2.81, "interface_dipole_eV": 0.28, "alignment": "staggered (type II), with the lower conduction edge in MoSe₂ and the higher valence edge in CaMg₂Sb₂"}, "standard_errors": {"valence_offset_eV": 0.2, "conduction_offset_eV": 0.2, "interface_dipole_eV": 0.2}, "definitions": {"valence_offset_eV": "The film's valence edge less the substrate's.", "conduction_offset_eV": "The film's conduction edge less the substrate's.", "work_of_separation_J_per_m2": "The energy to part the interface into two relaxed slabs, with the film still strained.", "shortest_distance_across_A": "The shortest distance between an atom of the substrate and one of the film.", "interface_dipole_eV": "How far joining raises the film's levels against the substrate's, from where a common vacuum level puts them.", "standard_errors": "Rough allowances for tied endings, a field in a slab, charge in r²SCAN's bands or a semimetal's gap on the k-mesh. They aren't statistical, and leave out the method's own error."}, "search": ["the learned potential PET-MAD, with D3's dispersion, relaxed 32 placings, and has a work of separation of 0.48 J/m² for this one", "CaMg₂Sb₂ ends, before relaxing and in one cell of its face, in Mg, Sb at 0.7 Å, Ca at 1.1 Å, Sb at 1.4 Å", "MoSe₂ ends, before relaxing and in one cell of its face, in Se, Mo at 1.7 Å"], "other_endings": [], "bonding": "shortest distance across 2.81 Å (Se–Mg, the film's atom first); contacts within 1.17 times their covalent radii and 0.7 Å of both atoms' shortest: Se–Mg 1.7 per nm² at 2.81–2.90 Å", "structure": {"cell_A": [[2.326, 8.547, 0.0], [-13.955, 0.0, 0.0], [0.0, 0.0, 64.0]], "symbols": "Mg Sb Ca Sb Mg Mg Sb Ca Sb Mg Mg Sb Ca Sb Mg Mg Sb Ca Sb Mg Mg Sb Ca Sb Mg Mg Sb Ca Sb Mg Mg Sb Ca Sb Mg Mg Sb Ca Sb Mg Mg Sb Ca Sb Mg Mg Sb Ca Sb Mg Mg Sb Ca Sb Mg Mg Sb Ca Sb Mg Mg Sb Ca Sb Mg Mg Sb Ca Sb Mg Mg Sb Ca Sb Mg Mg Sb Ca Sb Mg Mg Sb Ca Sb Mg Mg Sb Ca Sb Mg Mg Sb Ca Sb Mg Mg Sb Ca Sb Mg Mg Sb Ca Sb Mg Se Mo Se Se Mo Se Se Mo Se Se Mo Se Se Mo Se Se Mo Se Se Mo Se Se Mo Se Se Mo Se Se Mo Se Se Mo Se Se Mo Se Se Mo Se Se Mo Se Se Mo Se Se Mo Se Se Mo Se Se Mo Se Se Mo Se Se Mo Se Se Mo Se Se Mo Se Se Mo Se Se Mo Se Se Mo Se Se Mo Se Se Mo Se Se Mo Se Se Mo Se Se Mo Se Se Mo Se Se Mo Se Se Mo Se Se Mo Se Se Mo Se Se Mo Se Se Mo Se Se Mo Se Se Mo Se Se Mo Se Se Mo Se Se Mo Se Se Mo Se Se Mo Se Se Mo Se Se Mo Se Se Mo Se Se Mo Se Se Mo Se Se Mo Se Se Mo Se Se Mo Se", "substrate_atoms": 105, "positions_from_the_learned_potential_A": [[-9.3, 2.03, 7.54], [-6.98, 3.49, 7.9], [-9.3, 5.76, 8.38], [-6.98, 7.97, 8.47], [-6.98, 0.82, 9.35], [-6.98, 3.86, 10.74], [-9.3, 5.33, 11.52], [-6.98, 7.62, 11.78], [-6.98, 1.32, 12.13], [-9.3, 2.77, 12.88], [-9.3, 5.78, 14.31], [-6.98, 7.23, 15.06], [-6.98, 0.95, 15.37], [-9.3, 3.22, 15.68], [-6.98, 4.67, 16.43], [-6.98, 7.68, 17.87], [-6.98, 0.58, 18.61], [-9.3, 2.85, 18.93], [-6.98, 5.12, 19.24], [-9.3, 6.57, 19.98], [-6.98, 1.03, 21.42], [-9.3, 2.48, 22.17], [-6.98, 4.75, 22.48], [-9.3, 7.02, 22.79], [-6.98, 8.47, 23.54], [-9.3, 2.93, 24.97], [-6.98, 4.4, 25.66], [-9.3, 6.64, 26.08], [-9.3, 0.36, 26.32], [-6.98, 1.84, 27.05], [-6.97, 4.87, 28.49], [-9.3, 6.29, 29.3], [-6.98, 8.52, 29.55], [-6.98, 2.25, 29.81], [-9.29, 3.73, 30.47], [-4.65, 2.03, 7.54], [-2.33, 3.49, 7.9], [-4.65, 5.76, 8.38], [-2.33, 7.97, 8.47], [-2.33, 0.82, 9.35], [-2.32, 3.86, 10.74], [-4.65, 5.33, 11.52], [-2.33, 7.62, 11.78], [-2.33, 1.32, 12.13], [-4.65, 2.77, 12.88], [-4.65, 5.78, 14.31], [-2.33, 7.23, 15.06], [-2.33, 0.95, 15.37], [-4.65, 3.22, 15.68], [-2.33, 4.67, 16.43], [-2.33, 7.68, 17.87], [-2.33, 0.58, 18.61], [-4.65, 2.85, 18.93], [-2.33, 5.12, 19.24], [-4.65, 6.57, 19.98], [-2.33, 1.03, 21.42], [-4.65, 2.48, 22.17], [-2.33, 4.75, 22.48], [-4.65, 7.02, 22.79], [-2.33, 8.47, 23.54], [-4.65, 2.93, 24.97], [-2.33, 4.4, 25.64], [-4.65, 6.64, 26.08], [-4.65, 0.36, 26.32], [-2.33, 1.85, 27.04], [-2.33, 4.88, 28.47], [-4.65, 6.28, 29.33], [-2.33, 8.51, 29.56], [-2.33, 2.27, 29.79], [-4.66, 3.71, 30.5], [-0.0, 2.03, 7.54], [-11.63, 3.49, 7.9], [-0.0, 5.76, 8.38], [-11.63, 7.97, 8.47], [-11.63, 0.82, 9.35], [-11.63, 3.86, 10.74], [-0.0, 5.33, 11.52], [-11.63, 7.62, 11.78], [-11.63, 1.32, 12.13], [0.0, 2.77, 12.88], [-0.0, 5.78, 14.31], [-11.63, 7.23, 15.06], [-11.63, 0.95, 15.37], [-0.0, 3.22, 15.68], [-11.63, 4.67, 16.43], [-11.63, 7.68, 17.87], [-11.63, 0.58, 18.61], [-0.0, 2.85, 18.93], [-11.63, 5.12, 19.24], [0.0, 6.57, 19.98], [-11.63, 1.03, 21.42], [0.0, 2.48, 22.17], [-11.63, 4.75, 22.48], [-0.0, 7.02, 22.79], [-11.63, 8.47, 23.54], [-0.0, 2.93, 24.97], [-11.63, 4.4, 25.64], [0.0, 6.64, 26.07], [-0.0, 0.36, 26.32], [-11.63, 1.84, 27.03], [-11.63, 4.87, 28.47], [0.0, 6.29, 29.3], [-11.63, 8.52, 29.57], [-11.63, 2.26, 29.79], [-0.01, 3.72, 30.45], [-2.5, 7.0, 56.46], [-0.64, 7.24, 54.79], [-2.5, 7.0, 53.12], [-0.62, 7.24, 49.82], [-2.48, 7.0, 48.14], [-0.62, 7.24, 46.47], [-2.48, 7.0, 43.18], [-0.62, 7.25, 41.5], [-2.48, 7.01, 39.83], [-0.62, 7.23, 36.52], [-2.47, 6.99, 34.85], [-0.61, 7.25, 33.18], [-2.14, 0.42, 56.46], [-0.28, 0.67, 54.79], [-2.14, 0.42, 53.12], [-0.27, 0.66, 49.82], [-2.12, 0.42, 48.14], [-0.27, 0.66, 46.47], [-2.12, 0.43, 43.18], [-0.27, 0.67, 41.5], [-2.12, 0.43, 39.83], [-0.25, 0.65, 36.53], [-2.1, 0.41, 34.87], [-0.25, 0.66, 33.18], [-8.04, 6.34, 56.46], [-6.19, 6.58, 54.79], [-8.04, 6.34, 53.12], [-6.17, 6.58, 49.82], [-8.02, 6.34, 48.14], [-6.17, 6.58, 46.47], [-8.02, 6.35, 43.18], [-6.17, 6.59, 41.5], [-8.03, 6.35, 39.83], [-6.16, 6.59, 36.51], [-8.01, 6.34, 34.84], [-6.16, 6.58, 33.17], [-5.36, 8.31, 56.46], [-5.83, 0.01, 54.79], [-5.36, 8.31, 53.12], [-5.81, 0.01, 49.82], [-5.34, 8.31, 48.14], [-5.81, 0.0, 46.47], [-5.34, 8.32, 43.18], [-5.81, 0.02, 41.5], [-5.34, 8.32, 39.83], [-3.48, 8.54, 36.52], [-5.32, 8.3, 34.84], [-5.79, 0.0, 33.17], [-5.0, 1.74, 56.46], [-3.15, 1.98, 54.79], [-5.0, 1.74, 53.12], [-3.13, 1.98, 49.82], [-4.98, 1.74, 48.14], [-3.13, 1.98, 46.47], [-4.98, 1.75, 43.18], [-3.13, 1.99, 41.5], [-4.98, 1.75, 39.83], [-3.11, 1.97, 36.53], [-4.97, 1.72, 34.87], [-3.12, 1.96, 33.22], [-2.32, 3.71, 56.46], [-0.46, 3.95, 54.79], [-2.32, 3.71, 53.12], [-0.45, 3.95, 49.82], [-2.3, 3.71, 48.14], [-0.44, 3.95, 46.47], [-2.3, 3.72, 43.18], [-0.44, 3.96, 41.5], [-2.3, 3.72, 39.83], [-0.43, 3.95, 36.53], [-2.29, 3.7, 34.86], [-0.42, 3.95, 33.2], [-10.91, 7.65, 56.46], [-9.05, 7.9, 54.79], [-10.91, 7.66, 53.12], [-9.03, 7.9, 49.82], [-10.89, 7.65, 48.14], [-9.03, 7.89, 46.47], [-10.89, 7.66, 43.18], [-9.03, 7.9, 41.5], [-10.89, 7.66, 39.83], [-9.02, 7.87, 36.52], [-10.87, 7.64, 34.85], [-9.02, 7.91, 33.18], [-10.55, 1.08, 56.46], [-8.69, 1.32, 54.79], [-10.55, 1.08, 53.12], [-8.68, 1.32, 49.82], [-10.53, 1.08, 48.14], [-8.67, 1.32, 46.47], [-10.53, 1.09, 43.18], [-8.67, 1.33, 41.5], [-10.53, 1.09, 39.83], [-8.64, 1.31, 36.52], [-10.51, 1.06, 34.88], [-8.68, 1.31, 33.18], [-7.87, 3.05, 56.46], [-6.01, 3.3, 54.79], [-7.86, 3.05, 53.12], [-5.99, 3.29, 49.82], [-7.85, 3.05, 48.14], [-5.99, 3.29, 46.47], [-7.85, 3.06, 43.18], [-5.99, 3.3, 41.5], [-7.85, 3.06, 39.83], [-5.98, 3.3, 36.52], [-7.83, 3.04, 34.84], [-5.94, 3.31, 33.2], [-5.18, 5.02, 56.46], [-3.33, 5.27, 54.79], [-5.18, 5.03, 53.12], [-3.31, 5.27, 49.82], [-5.16, 5.02, 48.14], [-3.31, 5.26, 46.47], [-5.16, 5.03, 43.18], [-3.31, 5.28, 41.5], [-5.16, 5.03, 39.83], [-3.29, 5.26, 36.52], [-5.14, 5.04, 34.85], [-3.29, 5.25, 33.17], [0.54, 2.39, 56.46], [-11.56, 2.64, 54.79], [0.55, 2.4, 53.12], [-11.54, 2.64, 49.82], [0.56, 2.39, 48.14], [-11.54, 2.63, 46.47], [0.56, 2.4, 43.18], [-11.54, 2.65, 41.5], [0.56, 2.4, 39.83], [-11.52, 2.63, 36.54], [0.57, 2.38, 34.87], [-11.52, 2.63, 33.25], [-10.73, 4.37, 56.46], [-8.87, 4.61, 54.79], [-10.73, 4.37, 53.12], [-8.85, 4.61, 49.82], [-10.71, 4.37, 48.14], [-8.85, 4.61, 46.47], [-10.71, 4.37, 43.18], [-8.85, 4.62, 41.5], [-10.71, 4.38, 39.83], [-8.83, 4.6, 36.52], [-10.7, 4.37, 34.87], [-8.86, 4.59, 33.18], [0.36, 5.68, 56.46], [-11.74, 5.93, 54.79], [0.37, 5.68, 53.12], [-11.72, 5.92, 49.82], [0.38, 5.68, 48.14], [-11.72, 5.92, 46.47], [0.38, 5.69, 43.18], [-11.72, 5.93, 41.5], [0.38, 5.69, 39.83], [-11.71, 5.93, 36.53], [0.41, 5.69, 34.85], [-11.7, 5.92, 33.17]], "relaxed_positions_A": [[-9.3, 2.03, 7.54], [-6.98, 3.49, 7.9], [-9.3, 5.76, 8.38], [-6.98, 7.97, 8.47], [-6.98, 0.82, 9.35], [-6.98, 3.86, 10.74], [-9.3, 5.33, 11.52], [-6.98, 7.62, 11.78], [-6.98, 1.32, 12.13], [-9.3, 2.77, 12.88], [-9.3, 5.78, 14.31], [-6.98, 7.23, 15.06], [-6.98, 0.95, 15.37], [-9.3, 3.22, 15.68], [-6.98, 4.67, 16.43], [-6.98, 7.68, 17.87], [-6.98, 0.58, 18.61], [-9.3, 2.85, 18.93], [-6.98, 5.12, 19.24], [-9.3, 6.57, 19.98], [-6.98, 1.03, 21.42], [-9.3, 2.48, 22.17], [-6.98, 4.75, 22.48], [-9.3, 7.02, 22.79], [-6.98, 8.47, 23.54], [-9.3, 2.93, 24.97], [-6.98, 4.4, 25.7], [-9.31, 6.64, 26.06], [-9.31, 0.36, 26.33], [-6.99, 1.84, 27.06], [-7.0, 4.91, 28.5], [-9.32, 6.33, 29.37], [-6.99, 8.53, 29.5], [-7.01, 2.24, 29.86], [-9.29, 3.76, 30.47], [-4.65, 2.03, 7.54], [-2.33, 3.49, 7.9], [-4.65, 5.76, 8.38], [-2.33, 7.97, 8.47], [-2.33, 0.82, 9.35], [-2.32, 3.86, 10.74], [-4.65, 5.33, 11.52], [-2.33, 7.62, 11.78], [-2.33, 1.32, 12.13], [-4.65, 2.77, 12.88], [-4.65, 5.78, 14.31], [-2.33, 7.23, 15.06], [-2.33, 0.95, 15.37], [-4.65, 3.22, 15.68], [-2.33, 4.67, 16.43], [-2.33, 7.68, 17.87], [-2.33, 0.58, 18.61], [-4.65, 2.85, 18.93], [-2.33, 5.12, 19.24], [-4.65, 6.57, 19.98], [-2.33, 1.03, 21.42], [-4.65, 2.48, 22.17], [-2.33, 4.75, 22.48], [-4.65, 7.02, 22.79], [-2.33, 8.47, 23.54], [-4.65, 2.93, 24.97], [-2.33, 4.4, 25.69], [-4.66, 6.64, 26.06], [-4.66, 0.36, 26.34], [-2.33, 1.85, 27.05], [-2.34, 4.91, 28.5], [-4.67, 6.31, 29.4], [-2.35, 8.52, 29.51], [-2.34, 2.26, 29.85], [-4.69, 3.7, 30.44], [-0.0, 2.03, 7.54], [-11.63, 3.49, 7.9], [-0.0, 5.76, 8.38], [-11.63, 7.97, 8.47], [-11.63, 0.82, 9.35], [-11.63, 3.86, 10.74], [-0.0, 5.33, 11.52], [-11.63, 7.62, 11.78], [-11.63, 1.32, 12.13], [0.0, 2.77, 12.88], [0.0, 5.78, 14.31], [-11.63, 7.23, 15.06], [-11.63, 0.95, 15.37], [0.0, 3.22, 15.68], [-11.63, 4.67, 16.43], [-11.63, 7.68, 17.87], [-11.63, 0.58, 18.61], [0.0, 2.85, 18.93], [-11.63, 5.12, 19.24], [0.0, 6.57, 19.98], [-11.63, 1.03, 21.42], [0.0, 2.48, 22.17], [-11.63, 4.75, 22.48], [0.0, 7.02, 22.79], [-11.63, 8.47, 23.54], [0.0, 2.93, 24.97], [-11.63, 4.4, 25.7], [-0.0, 6.64, 26.06], [-0.0, 0.37, 26.34], [-11.63, 1.84, 27.06], [-11.64, 4.91, 28.51], [-0.01, 6.32, 29.38], [-11.65, 8.54, 29.53], [-11.63, 2.27, 29.87], [-0.03, 3.73, 30.46], [-2.49, 6.93, 56.47], [-0.63, 7.18, 54.8], [-2.49, 6.93, 53.13], [-0.61, 7.17, 49.83], [-2.47, 6.93, 48.15], [-0.61, 7.17, 46.48], [-2.47, 6.94, 43.19], [-0.61, 7.18, 41.51], [-2.47, 6.94, 39.84], [-0.57, 7.19, 36.59], [-2.42, 6.95, 34.91], [-0.57, 7.2, 33.23], [-2.13, 0.36, 56.47], [-0.27, 0.6, 54.8], [-2.13, 0.36, 53.13], [-0.26, 0.6, 49.83], [-2.11, 0.36, 48.15], [-0.26, 0.6, 46.48], [-2.11, 0.37, 43.19], [-0.26, 0.61, 41.51], [-2.11, 0.37, 39.84], [-0.21, 0.61, 36.58], [-2.07, 0.37, 34.92], [-0.21, 0.61, 33.22], [-8.03, 6.28, 56.47], [-6.18, 6.52, 54.8], [-8.03, 6.28, 53.13], [-6.16, 6.52, 49.83], [-8.01, 6.27, 48.15], [-6.16, 6.52, 46.48], [-8.01, 6.28, 43.19], [-6.16, 6.53, 41.51], [-8.02, 6.28, 39.84], [-6.12, 6.54, 36.57], [-7.97, 6.29, 34.89], [-6.12, 6.54, 33.21], [-5.35, 8.25, 56.47], [-5.82, -0.06, 54.8], [-5.35, 8.25, 53.13], [-5.8, -0.06, 49.83], [-5.33, 8.25, 48.15], [-5.8, -0.06, 46.48], [-5.33, 8.26, 43.19], [-5.8, -0.05, 41.51], [-5.33, 8.26, 39.84], [-3.44, 8.5, 36.58], [-5.29, 8.26, 34.89], [-5.75, -0.04, 33.22], [-4.99, 1.67, 56.47], [-3.14, 1.92, 54.8], [-4.99, 1.67, 53.13], [-3.12, 1.91, 49.83], [-4.97, 1.67, 48.15], [-3.12, 1.91, 46.48], [-4.97, 1.68, 43.19], [-3.12, 1.92, 41.51], [-4.97, 1.68, 39.84], [-3.08, 1.93, 36.6], [-4.93, 1.69, 34.92], [-3.08, 1.92, 33.26], [-2.31, 3.65, 56.47], [-0.45, 3.89, 54.8], [-2.31, 3.65, 53.13], [-0.44, 3.89, 49.83], [-2.29, 3.64, 48.15], [-0.43, 3.89, 46.48], [-2.29, 3.65, 43.19], [-0.43, 3.9, 41.51], [-2.29, 3.65, 39.84], [-0.4, 3.91, 36.57], [-2.26, 3.65, 34.91], [-0.39, 3.91, 33.24], [-10.9, 7.59, 56.47], [-9.04, 7.83, 54.8], [-10.9, 7.59, 53.13], [-9.02, 7.83, 49.83], [-10.88, 7.59, 48.15], [-9.02, 7.83, 46.48], [-10.88, 7.6, 43.19], [-9.02, 7.84, 41.51], [-10.88, 7.6, 39.84], [-8.98, 7.83, 36.58], [-10.83, 7.6, 34.9], [-8.98, 7.86, 33.23], [-10.54, 1.02, 56.47], [-8.68, 1.26, 54.8], [-10.54, 1.02, 53.13], [-8.67, 1.26, 49.83], [-10.52, 1.01, 48.15], [-8.66, 1.26, 46.48], [-10.52, 1.02, 43.19], [-8.66, 1.27, 41.51], [-10.52, 1.02, 39.84], [-8.61, 1.27, 36.58], [-10.48, 1.03, 34.93], [-8.64, 1.26, 33.22], [-7.86, 2.99, 56.47], [-6.0, 3.23, 54.8], [-7.85, 2.99, 53.13], [-5.98, 3.23, 49.83], [-7.84, 2.99, 48.15], [-5.98, 3.23, 46.48], [-7.83, 3.0, 43.19], [-5.98, 3.24, 41.51], [-7.84, 3.0, 39.84], [-5.94, 3.26, 36.58], [-7.79, 2.99, 34.89], [-5.91, 3.26, 33.24], [-5.17, 4.96, 56.47], [-3.32, 5.2, 54.8], [-5.17, 4.96, 53.13], [-3.3, 5.2, 49.83], [-5.15, 4.96, 48.15], [-3.3, 5.2, 46.48], [-5.15, 4.97, 43.19], [-3.3, 5.21, 41.51], [-5.15, 4.97, 39.84], [-3.26, 5.22, 36.58], [-5.1, 4.99, 34.91], [-3.25, 5.21, 33.22], [0.55, 2.33, 56.47], [-11.55, 2.57, 54.8], [0.56, 2.33, 53.13], [-11.53, 2.57, 49.83], [0.57, 2.33, 48.15], [-11.53, 2.57, 46.48], [0.57, 2.34, 43.19], [-11.53, 2.58, 41.51], [0.57, 2.34, 39.84], [-11.49, 2.59, 36.6], [0.62, 2.34, 34.92], [-11.48, 2.58, 33.28], [-10.72, 4.3, 56.47], [-8.86, 4.55, 54.8], [-10.72, 4.3, 53.13], [-8.84, 4.54, 49.83], [-10.7, 4.3, 48.15], [-8.84, 4.54, 46.48], [-10.7, 4.31, 43.19], [-8.84, 4.55, 41.51], [-10.7, 4.31, 39.84], [-8.8, 4.55, 36.57], [-10.66, 4.32, 34.92], [-8.82, 4.55, 33.22], [0.38, 5.62, 56.47], [-11.72, 5.86, 54.8], [0.38, 5.62, 53.13], [-11.71, 5.86, 49.83], [0.4, 5.62, 48.15], [-11.71, 5.86, 46.48], [0.4, 5.63, 43.19], [-11.71, 5.87, 41.51], [0.39, 5.63, 39.84], [-11.67, 5.88, 36.58], [0.44, 5.65, 34.9], [-11.66, 5.87, 33.22]], "largest_force_eV_per_A": 0.021}, "notes_on_the_results": {"warnings": ["In r²SCAN's narrower gaps the two crystals' bands overlap, so charge that passes between them may make the offsets too small."]}, "run_times": ["structure search with the learned potential PET-MAD and D3 (261 atoms): 150 s on 16 vCPUs (Intel Xeon).", "r²SCAN+rVV10 potentials and edges of a bulk crystal in our DFT code, 2 runs (5 to 6 atoms): 5 to 6 s each on 16 vCPUs (AMD EPYC, Intel Xeon).", "HSE06 band edges of a bulk crystal in our DFT code, 2 runs (5 to 6 atoms): 7 to 9 s each on 16 vCPUs (AMD EPYC).", "r²SCAN+rVV10 relaxation of a slab in our DFT code, 3 runs (105 to 261 atoms): 250 to 1,905 s each on 16 vCPUs (AMD EPYC, Intel Xeon).", "r²SCAN+rVV10 single point of a slab in our DFT code (261 atoms): 754 s on 60 vCPUs (Intel Xeon).", "r²SCAN+rVV10 single point of a slab in our DFT code, 2 runs (105 to 156 atoms): 143 to 436 s each on 16 vCPUs (Intel Xeon)."]}